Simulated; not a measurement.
{"formula": "MgS2O6F2", "space_group": "P-3", "property": "orbital make-up of the electronic states", "method": {"name": "r²SCAN+rVV10, with Löwdin's projections of the states", "program": "our DFT code", "known_error": "In our tests on 61 crystals, our DFT code and VASP agreed within 0.05 eV on a centre and 1 point on a share nine times in ten, but another choice of orbitals often changes a share by 10 to 60% of itself, and typically moves a centre by 0.1 eV, or by 0.3 for an early metal's d and 0.7 for a metal's p."}, "notes": ["Our DFT code projects the states on free atoms' orbitals, made orthogonal by Löwdin's method, and our own script averages over energy, so counts and shares are approximate.", "A shell's centre is the mean energy of the middle 80% of its filled states, over all its element's atoms, and its marks are the means around their 10% and 90% points. Its count includes its share of the bonds, so a formally empty shell has one too.", "What a shell has below the lowest energy that is counted, as in the 2s bands of N, O and F, is left out, so its count can be short.", "Energies are from the valence-band top, and states are counted down to −12 eV. A shell may have gaps between its marks, so its centre is a mean and needn't be a level. Weight in a distant band can pull a mark far out, and the centre too.", "The shares of the highest filled and the lowest empty state are means over any states that are degenerate with them. Those within 0.3 eV can differ, since a flatter band nearby can outweigh that state.", "The remaining notes are on the crystal's structure and ground state.", "The gap in r²SCAN+rVV10 is typically 20 to 30% too narrow, by our tests."], "caution": "Some of these results are doubtful; see the notes after them.", "values": {"filled_shells": {"S 3p": {"electrons_per_atom": 1.2, "centre_eV": -5.92, "lower_mark_eV": -7.9, "upper_mark_eV": -2.6}, "O 2p": {"electrons_per_atom": 4.9, "centre_eV": -2.55, "lower_mark_eV": -6.5, "upper_mark_eV": -0.3}, "F 2p": {"electrons_per_atom": 5.4, "centre_eV": -4.5, "lower_mark_eV": -8.4, "upper_mark_eV": -2.0}}, "shares_within_0.3_eV_of_the_valence_band_top_percent": {"O 2p": 98, "the rest": 1}, "shares_within_0.3_eV_of_the_conduction_band_bottom_percent": {"O 2p": 6, "F 2p": 5, "S 3p": 1, "the rest": 88}, "shares_of_the_highest_filled_state_percent": {"O 2p": 98, "F 2p": 1, "the rest": 1}, "shares_of_the_lowest_empty_state_percent": {"O 2p": 5, "F 2p": 4, "S 3p": 1, "the rest": 89}}, "structure": {"cell": {"a": 5.038, "c": 6.515}, "sites": [["Mg", "1a", 0, 0, 0], ["S", "2d", "1/3", "2/3", 0.2345], ["O", "6g", 0.0851, 0.3654, 0.1827], ["F", "2d", "1/3", "2/3", 0.4734]], "relaxed_in": "r²SCAN+rVV10", "starting_structure": "a guess, made by putting other elements into another crystal's structure, and relaxing or resizing it with learned potentials"}, "ground_state": {"method": "r²SCAN+rVV10", "program": "our DFT code", "energy_above_hull_meV_per_atom": 0, "magnetic_order": "none"}, "notes_on_the_results": {"notes": ["The rest of the states lies in shells that aren't named, such as most elements' outer s, or in no orbital, as between the atoms. At the conduction-band bottom it is so large that the named shells are a poor description. Most metals' empty p shells aren't projected on, so their neighbours' counts and shares take in part of that weight."]}, "run_times": {"this_property": ["Our DFT code, r²SCAN+rVV10 single point with density of states (11 atoms, 144 k-points, 1,521-point k-mesh for the density of states): 17 s on 16 vCPUs (AMD EPYC)."]}}